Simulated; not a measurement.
{"title": "Diffusion of Sn through NbO-type WN, as an interstitial", "series": ["Guests in NbO-type WN, between the sites", "Sn in conducting nitrides, between the sites"], "method": "Plane-wave PAW DFT in our DFT code, in a neutral periodic cell of the ideal crystal, of fixed size, at 0 K, with no zero-point energy or spin–orbit coupling. The learned potentials PET-MAD-S 1.6 and PET-OMat-S 1.0 proposed starting structures, and give none of the values. r²SCAN relaxed them with quicker settings: a 2×2×2 k-mesh, a smearing of 0.2 eV, coarser grids, larger cores for a host's late metals, and plane waves that fade out around 390 eV. r²SCAN's energies are single points at those structures, on a 6×6×6 mesh (interpolated from a coarser one) with that cutoff at 510 eV and a search for lower electronic and magnetic states, and are extrapolated from a smearing of 0.1 eV to none. PBEsol, RPBE and optB86b-vdW gave single points on the coarse mesh, with spin only where r²SCAN has moments and with those structures stretched to each one's own lattice, and take r²SCAN's correction for the mesh.", "search": "As the barrier was high, each potential led a search of its own. In the one that is kept, the potential found 33 forms and tried 93 paths between them. Over both, r²SCAN made 60 relaxations, screened the saddles that could matter by single points, and made 31 climbing-image elastic bands, from bent starts. No saddle's vibrations were calculated. The search lets the guest push out a host atom that stays near, but adds no other defect to the ideal crystal. This is diffusion through the perfect lattice, while in a real film grain boundaries are often much faster.", "definitions": "The migration barrier is the highest saddle of the lowest path found on which the guest can travel without end, over the defect's lowest form. The highest saddle over the guest's own element is the solution energy plus the barrier. The guest comes from white (β) Sn. A relaxation volume is by how much the defect would swell a free crystal, and directions are on the conventional cell's three axes.", "known_errors": "Interstitials' barriers in compounds haven't been checked against measurements. In tests, a final mesh 1.6 times as dense moved 9 barriers by 0.01 eV on average (0.4% of their size, and 0.03 eV at most), and 21 vacancies' formation energies by 0.03 eV on average (1.4% of their size, and 0.13 eV at most). Cells of twice the size moved 14 barriers by 0.09 eV on average (3.0% of their size, and 0.39 eV at most), and 12 vacancies' formation energies by 0.07 eV on average (2.3% of their size, and 0.29 eV at most). VASP in our DFT code's place moved 7 barriers by 0.01 eV on average (0.3% of their size, and 0.02 eV at most), and 4 vacancies' formation energies by 0.01 eV on average (0.3% of their size, and 0.02 eV at most). The search can miss a lower path or form. Of 53 routes that a test searched again, twice as hard and with other potentials, 4 ended with a saddle or a resting form over 0.1 eV lower, and 2 with one that much higher, by up to 23% of the barrier. ", "host": {"name": "NbO-type WN", "structure": "NbO type, which is rock salt with ordered vacancies on a quarter of both sites", "space_group": "Pm-3m (221)", "r²SCAN lattice constants, Å": [4.101, 4.101, 4.101], "r²SCAN bulk modulus, GPa": 371, "supercell": "96 sites, at least 11.6 Å from their images", "formation energy, eV per atom": {"r²SCAN": -0.48, "PBEsol": -0.55, "RPBE": -0.24, "optB86b-vdW": -0.54}, "r²SCAN mean Bader charges, e": {"W": 1.51, "N": -1.51}, "r²SCAN chemical potentials, in eV from the pure elements'": {"W-rich": {"W": 0.0, "N": -0.96}, "N-rich": {"W": -0.96, "N": 0.0}}}, "values": {"migration barrier, eV": {"r²SCAN": 5.52, "PBEsol": 5.62, "RPBE": 5.12, "optB86b-vdW": 5.32}, "solution energy, eV": {"r²SCAN": 4.8, "PBEsol": 4.4, "RPBE": 4.88, "optB86b-vdW": 4.56}, "highest saddle over the guest's own element, eV": {"r²SCAN": 10.32, "PBEsol": 10.02, "RPBE": 10.0, "optB86b-vdW": 9.88}, "directions": "That barrier is for travel in all three dimensions.", "agreement": "r²SCAN, PBEsol, RPBE and optB86b-vdW put the migration barrier from 5.12 to 5.62 eV, a spread of 9% of r²SCAN's value."}, "rates": {"about": "Each is log₁₀ of a rate in s⁻¹, as ν exp(−E/kT) with that functional's energy. ν is 3.8 THz, the frequency in a sine-shaped well of the limiting hop's r²SCAN height, length and mass. That leaves out the entropy and the number of equivalent hops, which can add two or more decades, and an error of 0.1 eV is 0.75 decades at 400 °C.", "one interstitial's passages over the highest saddle": {"100 °C": {"r²SCAN": -61.9, "PBEsol": -63.4, "RPBE": -56.5, "optB86b-vdW": -59.3}, "400 °C": {"r²SCAN": -28.7, "PBEsol": -29.5, "RPBE": -25.7, "optB86b-vdW": -27.2}, "800 °C": {"r²SCAN": -13.3, "PBEsol": -13.8, "RPBE": -11.4, "optB86b-vdW": -12.4}}}, "the lowest form, in r²SCAN": {"form": "The guest is on a site of W, 0.08 Å from its centre. An atom of W (3.2 Å from the guest) lies off the sites, 2.12 Å from an atom of N.", "guest's nearest atoms' distances, Å": {"N": [2.12, 2.12, 2.2, 2.2]}, "guest's Bader charge, e": 1.48, "guest's Bader volume, Å³": 12.4, "guest's moment, μB": 0.0, "relaxation volume, Å³": 12.7, "atoms around the guest (x y z from it, Å)": "N -0.07 2.12 0.00; N 2.12 -0.07 0.00; N -2.19 -0.17 0.00; N -0.17 -2.19 0.00; W 2.01 -0.05 -2.04; W 2.01 -0.05 2.04; W -0.05 2.01 -2.04; W -0.05 2.01 2.05; W -0.01 -2.13 -2.12; W -0.01 -2.13 2.12; W -2.14 -0.01 -2.12; W -2.14 -0.01 2.12; W -2.29 -2.29 0.00; N 1.99 1.99 2.05; N 1.99 1.99 -2.05"}, "the highest saddle, in r²SCAN": {"on a hop in which": "the guest moves 3.22 Å", "guest's nearest atoms' distances, Å": {"W": [2.43, 2.43, 2.44, 2.45], "N": [2.86, 2.86, 2.87, 2.87, 2.92, 2.92, 2.92, 2.92, 3.06]}, "guest's Bader charge, e": 0.11, "guest's Bader volume, Å³": 16.8, "guest's moment, μB": 0.0, "relaxation volume, Å³": 24.6, "atoms around the guest (x y z from it, Å)": "W -0.09 0.00 2.43; W 2.43 0.00 -0.07; W 0.08 0.00 -2.44; W -2.44 0.00 0.10; N 2.03 2.01 -0.04; N 2.03 -2.01 -0.04; N -0.04 -2.01 2.05; N -0.04 2.01 2.05; N -0.05 2.02 -2.11; N -0.04 -2.02 -2.11; N -2.11 2.02 -0.04; N -2.11 -2.02 -0.04; N -2.18 0.00 -2.15"}, "path": {"about": "Energies here are r²SCAN's with the quicker settings, over form A, which is the lowest with the final ones. These hops can be repeated without end, and each round advances the guest by 4.1 Å along [1 0 0] on average.", "forms": {"A": {"energy, eV": 0.0, "form": "The guest is on a site of W, 0.08 Å from its centre. An atom of W (3.2 Å from the guest) lies off the sites, 2.12 Å from an atom of N."}, "B": {"energy, eV": -0.03, "form": "The guest lies off the sites, 2.05 Å from the nearest."}, "C": {"energy, eV": 1.79, "form": "The guest lies off the sites, 1.61 Å from the nearest. Empty or shared site: N (1.6 Å from the guest). An atom of N (3.4 Å from the guest) lies off the sites, 2.2 Å from an atom of W."}}, "hops": [{"from": "B", "to": "C", "in which": "an atom of N moves 2.92 Å", "top, eV": 4.1}, {"from": "C", "to": "C", "in which": "the guest moves 3.22 Å", "top, eV": 5.55}, {"from": "C", "to": "B", "in which": "an atom of N moves 2.92 Å", "top, eV": 4.1}]}, "run_times": ["r²SCAN relaxation of the perfect supercell, in our DFT code (96 atoms): 46 s on 16 vCPUs (AMD EPYC).", "r²SCAN single points at the full cutoff, on the fine mesh with a search for lower electronic states, and on the coarse mesh, in our DFT code, 5 runs (96 to 97 atoms): 579 to 1,339 s each on 16 vCPUs (AMD EPYC, Intel Xeon).", "single points in PBEsol, RPBE, optB86b-vdW, in our DFT code, 2 runs (96 to 97 atoms): 85 to 2,190 s each on 8 vCPUs (AMD EPYC, AMD EPYC 9755).", "relaxations of a reference crystal or molecule in each functional, in our DFT code, 8 runs (1 to 6 atoms): 8 to 29 s each on 8 vCPUs (AMD EPYC).", "a search for forms and paths with the learned potential PET-OMat-S 1.0, which only proposes structures, 2 runs (97 atoms): 893 to 1,986 s each on 8 vCPUs (AMD EPYC, Intel Xeon).", "a stretch of the search for the lowest path, which is many r²SCAN relaxations and elastic bands, in our DFT code, 6 runs (97 atoms): 1,608 to 3,164 s each on 16 vCPUs (AMD EPYC, Intel Xeon).", "a search for forms and paths with the learned potential PET-MAD-S 1.6, which only proposes structures (97 atoms): 5,307 s on 8 vCPUs (AMD EPYC)."]}